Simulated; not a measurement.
{"formula": "BiNb3(PO4)6", "space_group": "R3", "property": "band gap", "method": {"name": "HSE06, without phonons or spin–orbit coupling, but for the values that name the coupling", "program": "dft", "known_error": "In our tests on 25 oxides of early transition metals to which it gave 2 to 4 eV, HSE06 missed the measured gap, mostly an edge of absorption, by 0.4 eV on average, and was usually too wide."}, "notes": ["The change that spin–orbit coupling makes to the gap is from HSE06 made self-consistent with it.", "Coordinates of k are in the reciprocal axes of the conventional cell."], "structure": {"cell": {"a": 8.758, "c": 22.459}, "sites": [["Bi", "3a", 0, 0, -0.0001], ["Nb", "3a", 0, 0, 0.2231], ["Nb", "3a", 0, 0, 0.5047], ["Nb", "3a", 0, 0, 0.7228], ["P", "9b", 0.0457, 0.3791, 0.7817], ["P", "9b", 0.0783, 0.6922, 0.2803], ["O", "9b", 0.0231, 0.2037, 0.4608], ["O", "9b", 0.021, 0.8328, 0.2747], ["O", "9b", 0.0599, 0.2111, 0.7702], ["O", "9b", 0.0666, 0.2326, 0.0628], ["O", "9b", 0.1579, 0.7494, 0.6148], ["O", "9b", 0.1577, 0.4712, 0.8376], ["O", "9b", 0.1907, 0.7202, 0.2248], ["O", "9b", 0.1959, 0.7358, 0.3363]], "relaxed_in": "r²SCAN", "starting_structure": "a guess, made by putting other elements into another crystal's structure, and relaxing or resizing it with learned potentials"}, "values": {"band_gap_eV": 3.75, "gap_type": "direct", "valence_top_at": "zone-boundary point k = (0, 0, 1.5)", "conduction_bottom_at": "zone-boundary point k = (0, 0, 1.5)", "least_direct_gap_eV": 3.75, "band_gap_with_spin_orbit_eV": 3.7, "least_direct_gap_with_spin_orbit_eV": 3.7}, "ground_state": {"method": "r²SCAN", "program": "dft", "energy_above_hull_meV_per_atom": 0, "band_gap_eV": 2.88, "band_gap_with_spin_orbit_eV": 2.84, "magnetic_order": "none"}, "notes_on_the_results": {"notes": ["The valence bands are as high at Γ, to within 0.01 eV."]}, "run_times": {"this_property": ["HSE06 single point with band energies (34 atoms, 25 k-points, bands at 3 k-points): 69 s on 16 vCPUs (AMD EPYC).", "HSE06 single point (34 atoms, 2×2×2 k-mesh): 16 s on 16 vCPUs (AMD EPYC).", "HSE06+SOC single point (34 atoms, 2×2×2 k-mesh): 1.9 min on 16 vCPUs (AMD EPYC).", "Together these used 52 vCPU-minutes."]}}